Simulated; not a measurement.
{"formula": "ScCuAl", "space_group": "Imma", "property": "Bader charges", "method": {"name": "r²SCAN, with Bader's analysis of the density", "program": "our DFT code", "known_error": "In our tests on over 100 crystals, our DFT code's and VASP's mean charges of an element differed by 0.01 e in the median, and by about 0.3 e at most, in perchlorates, where our DFT code's match a calculation with all the electrons."}, "notes": ["A Bader charge is not an oxidation state: in a salt it's usually smaller, and in an alloy it also counts how the atoms share the space.", "Our own script averages the atoms' charges, and gives any maximum of the density on a bond between two like atoms of a non-metal or metalloid to those atoms.", "Electrons between the atoms, as in an electride, count as an atom's unless the density has a maximum there."], "values": {"mean_charges_e": {"Sc": 1.45, "Cu": -1.51, "Al": 0.07}, "mean_basin_volumes_Å3": {"Sc": 12.0, "Cu": 20.6, "Al": 15.9}}, "structure": {"cell": {"a": 5.163, "b": 5.244, "c": 7.171}, "sites": [["Sc", "4e", 0, 0.25, 0.6226], ["Cu", "4c", 0.25, 0.25, 0.25], ["Al", "4a", 0, 0, 0]], "relaxed_in": "r²SCAN", "starting_structure": "a guess, made by putting other elements into another crystal's structure, and relaxing or resizing it with learned potentials"}, "ground_state": {"method": "r²SCAN", "program": "our DFT code", "energy_above_hull_meV_per_atom": 35, "magnetic_order": "none"}, "notes_on_the_results": {"notes": ["The remaining notes are on the crystal's structure and ground state.", "The crystal lies 35 meV per atom above another structure of this formula, one built by analogy with a form of YCuAl, in space group P-62m."]}, "run_times": {"this_property": ["Our DFT code, r²SCAN single point with Bader charges (6 atoms, 10×10×10 k-mesh): 37 s on 4 vCPUs (Intel Xeon)."]}}